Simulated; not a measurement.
{"reaction": "Al(CH3CH(CH3)O)(CH3)Cl + HCl → Al(CH3CH(CH3)O)Cl2 + CH4", "what": "Protolysis in the gas: the Cl of HCl takes the place of CH3 on Al, and that leaves with its H.", "abbreviations": {"CH3CH(CH3)O": "isopropoxide"}, "about": "One reaction of two uncharged molecules in the gas. The first is a precursor for atomic layer or chemical vapour deposition, a fragment of one or the product of its earlier exchanges, and the other a co-reactant, etchant, by-product or radical that it may meet. Such reactions run where doses overlap, and are only analogues of those on a surface. The reaction was listed by rule, so the same pair may react faster in another way, and its molecules may never have been made. Each is taken as a monomer, though some, such as BH3 and many of Al's, dimerise. Formulas show which atoms are joined, and no multiple bonds.", "method": {"program": "PySCF 2.15.1, in Gaussian basis sets with density fitting. Elements beyond Kr have scalar-relativistic core potentials, and lighter ones no relativity.", "search": "The learned potential OrbMol-v2 searched each molecule's shapes, conformers and spins. It sought the path from random guesses with the bonds half made, and by drawing the free molecules together, and followed each saddle down on both sides. Isomers of one complex are taken to interconvert freely.", "structures": "The lowest few forms of each molecule and the lowest path's saddles were relaxed in ωB97X-D3(BJ), in def2-TZVP with def2-SVP on C and H. So were that path's intermediates, and the reactants' complex and the deepest one where the potential binds them by over 34 kJ/mol, in one whole spin. That functional also gave the harmonic vibrations (by finite differences), the dipoles, the Mayer bond orders and the Hirshfeld charges, whose free atoms are spherical, spin-restricted Hartree–Fock ones.", "energies": "Single points on those structures in def2-TZVPD, with no counterpoise correction. ωB97M-V is the main method, and each molecule has the spin that is lowest in it. Open shells are unrestricted, and so is a singlet saddle, pair's complex or molecule with a partly filled d shell, where ωB97X-D3(BJ) finds that lower. Those states were tested for stability only in that functional, from which the others start. The d⁰ molecules of Cr, Ru and Os were tested too, unless a doubt says otherwise, but are taken as open shells only where all four functionals prefer that by 8 kJ/mol or more, since exact exchange favours it. Other singlet molecules are restricted and untested. r²SCAN has no exact exchange, and usually puts barriers too low. Spin–orbit coupling is left out, but for the levels of free O, OH and halogen atoms, which are from separate first-order PBE0 runs in our DFT code.", "CCSD(T)": "On restricted Hartree–Fock orbitals with a frozen core, in def2-TZVPP, plus MP2's change on going to def2-QZVPP. It isn't extrapolated to a complete basis. Transition metals' outer s and p shells, and the d shells of Ga to Br and In to I, are correlated in these valence bases with no counterpoise correction, which overbinds their saddles and complexes (by up to 26 kJ/mol, or 39%, in a few tests in MP2).", "thermal_terms": "Ideal gases at 1 bar, of rigid rotors with unscaled harmonic vibrations, each in one conformer. The entropy of modes under about 100 cm⁻¹ is damped by Grimme's formula. All the methods share these terms.", "rates": "Transition-state theory from the free reactants over each saddle, with Eckart's tunnelling. That is in series with their meeting, as hard spheres 5 Å across, and with the products' parting, by detailed balance with such a meeting (or for a single product, with its falling apart at kT/h). They're forward rates, in the limit of high pressure, with any complex in a steady state. An error of 10 kJ/mol changes one eightfold at 300 °C. The shared entropies' error can be tenfold too, and isn't in the spread."}, "known_errors": ["Against measurements on small molecules, ωB97M-V missed three of our five marks. Its reaction enthalpies are off by 7 kJ/mol on average (8%) in 27 cases with no transition metal, which passed, and by 20 (24%) in 14 with one, which missed. Its 16 rates of abstraction are off threefold on average, which passed. Its 12 other rates are off twentyfold, and their changes between like cases by 106%, which missed. The worst are its only two of transition metals: Ti(NMe2)4 with NH3 is ten million times too slow, for no known reason, and Fe(CO)4 with H2, which changes spin, 20,000 times too fast. Its 20 activation energies are off by 7 kJ/mol (42%), which missed. In that order CCSD(T), which lacks that Ti case, is off by 6%, 16%, elevenfold, eightfold and 21%. Four more cases have no calculated rate. Nearly all the rates are of silanes and germanes, and none is of Mo, W, Ru, Rh or Ir, nor of an exchange between centres, a silylation, an addition to an oxo or a transfer of O.", "In 47 random cases with a rate, most of them small, a separate search from other random starts gave one over ten times higher in 1 (2%), by 300,000 times, and over ten times lower in 2.", "DFT refines only the potential's lowest saddle for a stage, unless that fails. "], "molecules": {"Al(CH3CH(CH3)O)(CH3)Cl": {"spin": "singlet", "reacting_bonds": ["Al–C 1.93 Å, order 1.13"], "charges_e": ["Al +0.60"], "dipole_D": 1.15, "symmetry_number": 1}, "HCl": {"spin": "singlet", "reacting_bonds": ["H–Cl 1.28 Å, order 0.99"], "dipole_D": 1.26, "symmetry_number": 1}, "Al(CH3CH(CH3)O)Cl2": {"spin": "singlet", "reacting_bonds": ["Al–Cl 2.07 Å, order 1.24"], "charges_e": ["Al +0.59"], "dipole_D": 2.37, "symmetry_number": 1}, "CH4": {"spin": "singlet", "reacting_bonds": ["H–C 1.10 Å, order 1.00"], "dipole_D": 0.0, "symmetry_number": 12}}, "reaction_enthalpy_at_298_K_kJ_mol": {"ωB97M-V": -141.6, "PW6B95-D3(BJ)": -145.8, "PBE0-D3(BJ)": -141.4, "r²SCAN-D4": -147.9, "CCSD(T)": -144.8, "range": "6.5 kJ/mol, 5% of their mean size", "signs": "agree"}, "of_which_zero_point_kJ_mol": 10.0, "reaction_entropy_at_298_K_J_mol_K": -12.1, "ωB97M-V_reaction_free_energy_at_1_bar_kJ_mol": {"100 °C": -137.3, "200 °C": -136.1, "300 °C": -134.8, "400 °C": -133.3}, "paths": [{"whole_spin": "singlet", "tries": 208, "path": "The lowest found. A lower one may exist.", "stages": [{"saddle_between": "the reactants' complex and the products' complex, by descents on the potential, whose saddle is like this one", "imaginary_mode_cm-1": "820i", "enthalpy_over_the_free_reactants_at_298_K_kJ_mol": {"ωB97M-V": 17.4, "PW6B95-D3(BJ)": 13.1, "PBE0-D3(BJ)": 2.1, "r²SCAN-D4": -4.0, "CCSD(T)": 22.7, "range": "26.7 kJ/mol, 225% of their mean size", "signs": "differ"}, "of_which_zero_point_kJ_mol": 0.4, "entropy_at_298_K_J_mol_K": -146.2, "parting": ["Al–C 2.01 Å, order 0.87", "H–Cl 1.44 Å, order 0.60"], "forming": ["Al–Cl 2.40 Å, order 0.54", "H–C 1.64 Å, order 0.22"], "charge_on_the_first_reactants_atoms_e": -0.07, "structure_Å": "Al 0.00 0.00 0.00; C -0.05 1.39 1.46; H -0.12 1.27 2.55; H -1.01 1.86 1.18; H 0.77 2.10 1.26; C -1.19 -2.66 -1.49; H -0.13 -2.47 -1.73; H -1.58 -3.38 -2.23; H -1.25 -3.13 -0.49; C -1.99 -1.36 -1.51; H -3.04 -1.59 -1.28; C -1.93 -0.68 -2.88; H -2.50 0.26 -2.86; H -0.88 -0.45 -3.15; H -2.36 -1.32 -3.66; O -1.53 -0.48 -0.50; Cl 1.60 0.20 -1.35; Cl 0.76 -1.51 1.71; H 0.39 -0.12 1.89"}]}], "rates": {"°C": [100, 200, 300, 400], "log10_rate_constant_cm3_per_molecule_and_s": {"ωB97M-V": [-16.3, -15.7, -15.3, -14.9], "PW6B95-D3(BJ)": [-15.7, -15.2, -14.9, -14.6], "PBE0-D3(BJ)": [-14.2, -14.0, -13.9, -13.8], "r²SCAN-D4": [-13.7, -13.6, -13.5, -13.5], "CCSD(T)": [-17.0, -16.3, -15.7, -15.3], "range": [3.3, 2.7, 2.2, 1.8]}, "ωB97M-V_log10_chance_per_collision": [-6.9, -6.4, -6.0, -5.7], "ωB97M-V_limited_at_300_°C_by": "a saddle", "ωB97M-V_tunnelling_factor_at_the_highest_saddle": [1.5, 1.3, 1.2, 1.1]}, "run_times": ["search over shapes, conformers and spins, with the learned potential OrbMol-v2, 4 runs (2 to 17 atoms): 9 to 94 s each on 4 vCPUs (AMD EPYC, Intel Xeon).", "ωB97X-D3(BJ) relaxations and vibrations, and single points in four functionals, in PySCF, 2 runs (14 to 17 atoms): 777 to 980 s each on 8 vCPUs (Intel Xeon).", "ωB97X-D3(BJ) relaxations and vibrations, and single points in four functionals, in PySCF, 2 runs (2 to 5 atoms): 8 to 15 s each on 4 vCPUs (AMD EPYC).", "search for a reaction's path, with the learned potential OrbMol-v2, 2 runs (19 atoms): 523 to 580 s each on 16 vCPUs (AMD EPYC).", "ωB97X-D3(BJ) saddle search and vibrations, and single points in four functionals, in PySCF (19 atoms): 960 s on 8 vCPUs (AMD EPYC).", "CCSD(T) in a triple-zeta basis, and MP2 in that and a quadruple-zeta one, in PySCF (19 atoms): 3,433 s on 32 vCPUs (Intel Xeon).", "CCSD(T) in a triple-zeta basis, and MP2 in that and a quadruple-zeta one, in PySCF, 2 runs (14 to 17 atoms): 1,436 to 1,510 s each on 16 vCPUs (AMD EPYC).", "CCSD(T) in a triple-zeta basis, and MP2 in that and a quadruple-zeta one, in PySCF, 2 runs (2 to 5 atoms): 4 to 7 s each on 4 vCPUs (AMD EPYC)."]}